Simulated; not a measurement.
{"series": "Competing phases: Ruddlesden–Popper A₅Zr₄O₁₃, stress-free", "what_changes": "A", "about": "These values are gathered from the members' own records, and the series may have further members that aren't given here. A pair of members is compared in the methods that have both. The methods disagree on it if two put it in opposite orders, each by more than any stated margin, and it's otherwise too close to tell if one is within that margin. Signs are counted likewise. A percentage is null where the mean size is within the margin. Agreement between methods doesn't show that they're right.", "quantities": [{"quantity": "its energy over the compounds into which it could split, in meV per formula unit", "methods_and_checks": ["DFT in VASP at 0 K, in small ordered cells, from structures that the learned potential PET-MAD proposed. Each functional has its own relaxations, but for HSE06, which is on the r²SCAN+rVV10 structures. For such cells it has no check against measurements."], "members": [{"member": "Ba", "r²SCAN+rVV10": -179.3, "PBEsol": -207.2, "LDA": -190.8, "HSE06": -204.9}, {"member": "Ca", "r²SCAN+rVV10": 290.4, "PBEsol": 207.9, "LDA": 277.1, "HSE06": 189.8}, {"member": "Sr", "r²SCAN+rVV10": 128.5, "PBEsol": 69.8, "LDA": 122.3, "HSE06": 55.1}], "agreement": {"margin": 1.5, "all methods": {"on_each_member's_sign": {"agree": 3, "disagree": 0}, "on_each_pair's_order": {"agree": 3, "disagree": 0}}, "PBEsol against r²SCAN+rVV10": {"on_each_member's_sign": {"agree": 3, "disagree": 0}, "on_each_pair's_order": {"agree": 3, "disagree": 0}, "mean_difference": -56.4, "mean_absolute_difference_as_percent_of_the_mean_size": 28.3, "mean_absolute_difference_in_changes_between_members_as_percent_of_their_mean_size": 11.6}, "LDA against r²SCAN+rVV10": {"on_each_member's_sign": {"agree": 3, "disagree": 0}, "on_each_pair's_order": {"agree": 3, "disagree": 0}, "mean_difference": -10.3, "mean_absolute_difference_as_percent_of_the_mean_size": 5.2, "mean_absolute_difference_in_changes_between_members_as_percent_of_their_mean_size": 1.5}, "HSE06 against r²SCAN+rVV10": {"on_each_member's_sign": {"agree": 3, "disagree": 0}, "on_each_pair's_order": {"agree": 3, "disagree": 0}, "mean_difference": -66.5, "mean_absolute_difference_as_percent_of_the_mean_size": 33.4, "mean_absolute_difference_in_changes_between_members_as_percent_of_their_mean_size": 16.0}}}]}